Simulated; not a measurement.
{"property": "binding of a point defect to a dislocation", "host": "Rh", "host_structure": "fcc", "dislocation": "1/2⟨110⟩ edge dislocation", "burgers_vector": "1/2⟨110⟩, 2.67 Å long", "line": "⟨112⟩", "glide_plane": "{111}", "defect": "Ge in place of Rh", "series": ["Substitutes for Rh, and its vacancy, at the 1/2⟨110⟩ edge dislocation in Rh, by defect", "Ge in place of Rh at the dislocations of Rh, by dislocation", "Substitutional Ge at the 1/2⟨110⟩ edge dislocation in fcc elements, by host"], "definition": "The defect's energy in the perfect crystal less that at its best place found at the core, each over the same cell without it, so that a positive value means attraction. The defect is defined by the atoms added and removed, and may take any shape.", "cell": "A periodic cell of 744 atoms, 9.3 Å long along the line, has two straight dislocations of opposite sign. Each lies 24 Å from the nearest other, and the cell was strained to cancel its mean normal stresses across the line, which leaves shear stresses of up to 1.4 GPa. Like dislocations repeat every 42 Å on a glide plane, which makes a split or spread core narrower than a lone one. One dislocation takes the defect.", "method": "Plane-wave PAW DFT in our DFT code, at 0 K, with no vibrations or spin–orbit coupling. Every run has a cutoff of 330 eV (the middle of its fade, and below the program's default for many elements), with our DFT code's larger frozen core for Rh, and Gaussian smearing of 0.25 eV. PBEsol relaxed the structures, at its own lattice. The values in r²SCAN and RPBE are single points on those, scaled to each one's own volume. Each supercell's energy follows our DFT code's search for lower electronic states, magnetic ones included. The reference is a perfect supercell of 288 atoms with the same length along the line. Forces are under 0.02 eV/Å, with the atoms over 11 Å across the line from the defect held, on a 1×1×2 k-mesh that is shifted by a quarter step. Half-shifted meshes of 2×2×7 and 3×3×7 in the two cells, run from the same moments with no new search, change PBEsol's binding by +0.04 eV, which is added to each method's value. They also decide between places within 0.08 eV.", "search": "At the core the learned potential PET-MAD made 47 relaxations, from unlike sites and from random leaps. DFT relaxed 6 structures: the lowest of those and some sites picked for their strain or bonding. The perfect crystal was searched likewise, with 1 in DFT.", "known_errors": "This kind of calculation narrowly missed its check against measurements. r²SCAN gave 9 of 13 bindings within a factor of 1.5 (median error 18%), while H in Al, N in Fe, O in Ta and Ag in Al were 36 to 70% too weak. Differences between like cases had 13 of 16 signs right, but a median error of 53%, where 50% was allowed. That covers only the hosts Al, Fe, Ni, Cu, Ag, Ta and W. In a test with embedded-atom potentials, this cell bound a vacancy 16% more strongly in Al and 26% more strongly in Cu than a cell over twice as wide. In 5 DFT repeats, a line at least half as long again changed the binding by 0.015 eV (3%) on average. In 11 random cases, a search twice as wide and from another seed changed none by over 0.03 eV (3%). On nine bindings in Al, Cu, Mo and W, eight of them in smaller cells, r²SCAN in VASP differed by 0.012 eV (2%) on average, and by at most 0.035 eV (9%). On 27 in Al, Nb and Ta it differed by 0.029 eV (4%) on average, and most for Fe, whose moments differed too: by 0.12 eV (14%) in Ta, and by 0.23 eV in Nb, where our DFT code found no binding. In 58 tests of r²SCAN, PBEsol and RPBE on small cells, these settings gave forces within 0.5% of those at 600 eV with the default cores.", "binding_energy_eV": {"PBEsol": 0.47, "r²SCAN": 0.43, "RPBE": 0.41}, "agreement": "All find attraction. They span 0.06 eV, or 14% of their mean size.", "by_place": {"about": "PBEsol's binding at each unlike place that it relaxed, on the relaxations' mesh, plus the finer meshes' change of the best place's binding. So the other rows can be 0.1 eV off.", "columns": ["x from the core's middle (Å)", "y", "the clean site's volume (% over the crystal's)", "nearest atoms", "binding (eV)"], "rows": [[-3.6, -0.9, -2.2, "11 Rh at 2.48–2.80 Å", 0.47], [-2.4, -0.9, -2.0, "11 Rh at 2.48–2.79 Å", 0.45], [-4.9, -0.9, -2.3, "11 Rh at 2.49–2.76 Å", 0.42], [-4.2, 1.4, 7.6, "12 Rh at 2.54–3.12 Å", 0.34], [-3.7, -3.1, -3.2, "12 Rh at 2.55–2.74 Å", 0.07], [18.4, -0.3, 0.0, "12 Rh at 2.66–2.70 Å", 0.01, "between the dislocations"]]}, "structures_in_PBEsol": {"about": "Of the main states. Atoms are given in Å from the guest, with z along the line, and at the core y normal to {111}. The crystal's nearest neighbours are 2.67 Å apart. A Löwdin charge depends on its basis, and suits only a comparison of the two places.", "clean_core": {"atoms_unlike_the_crystal's_by_common_neighbour_analysis_in_4.63_ang_of_line": {"hcp": 10, "other": 8}}, "at_the_core": {"ang_from_the_core's_middle": 3.8, "side": "the extra half-plane's (compressed)", "clean_site's_Voronoi_volume_percent_over_the_crystal's": -2.2, "nearest_atoms": "11 Rh at 2.48–2.80 Å", "ang_off_its_site": 0.04, "host_atoms_that_moved_over_0.3_bonds": 0, "Lowdin_charge_e": -0.35, "moment_added_to_the_cell_muB": 0.0, "atoms": ["Ge 0.00 0.00 0.00", "Rh -2.47 0.09 0.16", "Rh 2.49 0.01 -0.06", "Rh -0.54 2.17 1.16", "Rh -1.24 0.00 -2.21", "Rh 1.21 0.00 2.25", "Rh 1.22 -2.22 -0.70", "Rh 0.99 2.21 -1.08", "Rh -1.35 -2.20 -0.65", "Rh 1.27 -0.03 -2.38", "Rh -0.07 -2.22 1.65", "Rh -1.31 -0.04 2.47", "Rh -2.02 2.29 -1.24", "Rh 2.42 2.22 1.28", "Rh 2.50 -2.23 1.61", "Rh -0.05 -2.22 -3.00", "Rh -2.64 -2.13 1.68"]}, "in_the_perfect_crystal": {"nearest_atoms": "12 Rh at 2.67–2.68 Å", "ang_off_its_site": 0.0, "host_atoms_that_moved_over_0.3_bonds": 0, "Lowdin_charge_e": -0.37, "moment_added_to_the_cell_muB": 0.0, "atoms": ["Ge 0.00 0.00 0.00", "Rh 1.34 0.00 2.31", "Rh -1.34 0.00 -2.31", "Rh -1.34 0.00 2.31", "Rh 1.34 0.00 -2.32", "Rh 1.34 -2.18 -0.77", "Rh -1.34 2.18 0.77", "Rh 0.00 -2.18 1.55", "Rh 0.00 2.19 -1.55", "Rh 2.68 0.00 0.00", "Rh -1.34 -2.19 -0.77", "Rh 1.34 2.19 0.77", "Rh -2.68 0.00 0.00", "Rh 2.67 2.18 -1.54", "Rh -2.67 -2.18 1.54", "Rh 0.00 -2.18 -3.09", "Rh 0.00 2.18 3.09", "Rh 2.67 -2.18 1.54", "Rh -2.67 2.18 -1.54"]}}, "run_times": ["PBEsol relaxation of the host alone in the dipole's cell, with a search for lower electronic states, in our DFT code (744 atoms): 226 s on one H200.", "a search of a defect's sites and shapes, with the learned potential PET-MAD, 2 runs (288 to 744 atoms): 139 to 241 s each on 16 vCPUs (AMD EPYC).", "PBEsol relaxation of the defect in the dipole's cell, with a search for lower electronic states, in our DFT code, 6 runs (744 atoms): 222 to 224 s each on one H100.", "PBEsol single point of the host alone in the dipole's cell, on a finer mesh, in our DFT code (744 atoms): 194 s on one H200.", "PBEsol single point of the defect in the dipole's cell, on a finer mesh, in our DFT code, which lacked memory, which ended unfinished, 3 runs: 2 to 3 s each on 32 vCPUs (AMD EPYC).", "PBEsol single point of the host alone in the dipole's cell, on a finer mesh, in our DFT code (744 atoms): 136 s on one H100.", "PBEsol single point of the defect in the dipole's cell, on a finer mesh, in our DFT code, 3 runs (744 atoms): 259 to 260 s each on one H100.", "r²SCAN single point of the defect in the dipole's cell, with a search for lower electronic states, in our DFT code (744 atoms): 408 s on one H100.", "r²SCAN single point of the host alone in the dipole's cell, with a search for lower electronic states, in our DFT code (744 atoms): 344 s on one H200.", "RPBE single point of the defect in the dipole's cell, with a search for lower electronic states, in our DFT code (744 atoms): 211 s on one H100.", "RPBE single point of the host alone in the dipole's cell, with a search for lower electronic states, in our DFT code (744 atoms): 210 s on one H200.", "PBEsol relaxation of the host alone in the perfect supercell, with a search for lower electronic states, in our DFT code (288 atoms): 783 s on 16 vCPUs (AMD EPYC).", "PBEsol relaxation of the defect in the perfect supercell, with a search for lower electronic states, in our DFT code (288 atoms): 1,202 s on 16 vCPUs (AMD EPYC).", "PBEsol single point of the host alone in the perfect supercell, on a finer mesh, in our DFT code (288 atoms): 35 s on one H200.", "PBEsol single point of the defect in the perfect supercell, on a finer mesh, in our DFT code (288 atoms): 33 s on one H100.", "r²SCAN single point of the defect in the perfect supercell, with a search for lower electronic states, in our DFT code (288 atoms): 45 s on one H100.", "r²SCAN single point of the host alone in the perfect supercell, with a search for lower electronic states, in our DFT code (288 atoms): 1,391 s on 16 vCPUs (AMD EPYC).", "RPBE single point of the defect in the perfect supercell, with a search for lower electronic states, in our DFT code (288 atoms): 28 s on one H100.", "RPBE single point of the host alone in the perfect supercell, with a search for lower electronic states, in our DFT code (288 atoms): 789 s on 16 vCPUs (AMD EPYC)."]}